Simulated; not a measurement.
{"title": "Native point defects in W5Si3", "crystal": {"formula": "W5Si3", "structure": "W5Si3 type", "space group": "I4/mcm (140)", "r²SCAN conventional cell's edges in Å, and its angles": [9.618, 9.618, 4.94, 90.0, 90.0, 90.0]}, "method": "Plane-wave PAW DFT in our DFT code, in a periodic cell of 128 sites, at the perfect crystal's lattice at 0 K, with no spin–orbit coupling or zero-point energy. The learned potential PET-MAD proposed the starting structures, and gives none of the values. Structures and vibrations are r²SCAN's, without spin, with 0.25 eV of Gaussian smearing and k-points about 0.23 Å⁻¹ apart. Energies are single points on an interpolated mesh that is three times as fine, extrapolated from 0.15 eV of smearing to none, each with a search for lower electronic and magnetic states at 0.33 Å⁻¹. PBEsol and RPBE take those structures, scaled to their own volumes of the crystal. The smooth cutoff's middle is 360 eV in r²SCAN and 360 eV in the others. Each energy is corrected to zero pressure, by r²SCAN's stress and bulk modulus. The vibrations of 6 higher forms were run separately, in 43 minutes on an H100, and aren't among its listed runs.", "lab_check": "This method missed its lab check. The main method differed from the measured values of 12 energies of vacancies' formation and migration by 12% on average; 5 elements' activation energies of self-diffusion by 3% on average; 5 elements' diffusion coefficients at high temperatures by a factor of 6.9 on average (all too low); 7 tracers' activation energies in compounds by 27% on average (5 too high); and 4 tracers' diffusion coefficients in compounds by a factor of 110 on average (all too low). Those are in Al, Co, Cu, Mo, MoSi2, Ni2Si, Ni3Al, NiAl, TiAl and W, and we found no firm value for Ru, Rh or Ir. Only the compounds' tracers were outside our limits. Compounds were taken as exactly stoichiometric, though a slight excess of one element can move their energies by more than these misses.", "our_tests": "In r²SCAN, in five or six crystals of high symmetry, cells of over twice the size moved 24 single defects' formation energies by 2% on average (0.13 eV at most), and 10 vacancies' barriers by 2% (0.08 eV). One of those cells' 9 searches for an interstitial missed its lowest form, by 0.2 eV. Denser k-points moved such energies by under 1% on average, and prefactors by up to threefold. A second search, on another potential, repeated 20 of 20 defects' barriers, and VASP's single points differed on 13 by under 1% on average (0.04 eV at most). A search can still miss a lower form or route. ", "about": "Defects are dilute and in equilibrium, which a real film may be far from at 400 °C or less. All methods take their entropies from r²SCAN's classical harmonic vibrations, with any under 1.0 THz raised to that, and with an even thermal expansion to first order. Electrons' and spins' entropies are left out. A compound's formation energies are effective ones: the slope of the Arrhenius plot of a defect's number at 300 °C, at a fixed composition, which is about zero for the defect that holds an excess. An excess of either element is held in solution, though a real crystal may shed it as another phase. Lengths are in Å, volumes in Å³, charges in e and moments in μB. Bader charges are rough, and are left out where the program found their basins unstable.", "search": "Each unlike site's vacancy or antisite was shaken, and an extra atom was tried in the holes and as dumbbells. DFT relaxed the lowest few of each. A compound's vacancy may fall lower by taking in an atom of the other element, which isn't sought here. ", "supercell": [[9.6182, -9.6182, 0.0], [-9.6182, -9.6182, 0.0], [9.6182, 0.0, -9.881]], "perfect crystal, in r²SCAN": {"Si": {"mean Bader charge": -0.49, "mean Bader volume": 13.1}, "W": {"mean Bader charge": 0.29, "mean Bader volume": 14.98}}, "sets of far-apart defects that keep the composition, eV": {"the vacancies of one formula unit": {"r²SCAN": 4.71, "PBEsol": 5.56, "RPBE": 3.49}, "one antisite of each kind": {"r²SCAN": 2.23, "PBEsol": 2.09, "RPBE": 1.92}, "W's vacancy and interstitial": {"r²SCAN": 6.48, "PBEsol": 6.49, "RPBE": 5.84}, "Si's vacancy and interstitial": {"r²SCAN": 6.18, "PBEsol": 6.1, "RPBE": 5.65}}, "defects": [{"defect": "Si vacancy", "stoichiometric": {"effective formation energy, eV": {"r²SCAN": 0.74, "PBEsol": 0.88, "RPBE": 0.57}, "log10 of its share of the sites at 400 °C": {"r²SCAN": -7.1, "PBEsol": -8.1, "RPBE": -5.8}}, "0.2 at.% more Si": {"effective formation energy, eV": {"r²SCAN": 1.58, "PBEsol": 1.83, "RPBE": 1.16}, "log10 of its share of the sites at 400 °C": {"r²SCAN": -10.9, "PBEsol": -11.8, "RPBE": -7.9}}, "0.2 at.% more W": {"effective formation energy, eV": {"r²SCAN": 0.43, "PBEsol": 0.52, "RPBE": 0.35}, "log10 of its share of the sites at 400 °C": {"r²SCAN": -5.6, "PBEsol": -6.3, "RPBE": -5.0}}, "r²SCAN relaxation volume": -5.4, "in r²SCAN": {"parts": [{"part": "Si vacancy", "site's multiplicity and symmetry": "4, 422", "neighbours": {"Si": "2 at 2.37", "W": "8 at 2.54"}, "neighbours in the perfect cell": {"Si": "2 at 2.47", "W": "8 at 2.58"}, "neighbours' mean Bader charges": {"Si": -0.61, "W": 0.31}}]}, "structure": {"elements, in order": "Si47W80", "positions": [[4.8091, -14.4274, -6.0732], [-1.63, -6.4207, -4.9241], [6.421, -11.2476, -4.924], [7.9977, -12.8144, -7.3805], [6.4241, -8.0049, -7.4232], [0.0, -9.6183, -1.2353], [0.0, -9.6183, -3.7053], [3.1971, -11.248, -2.4868], [1.6129, -6.425, -2.4646], [3.193, -8.0053, -4.9461], [1.6131, -3.1931, -4.9461], [4.8091, -4.8092, -3.7053], [4.8092, -4.8091, -6.1812], [8.005, -6.4249, -4.9462], [6.4252, -1.6128, -4.9461], [8.005, -3.194, -7.4235], [6.422, -17.616, -7.3803], [4.8091, -4.809, -8.6717], [4.8091, -14.4273, -1.3375], [-1.6206, -6.422, -0.0301], [6.4221, -11.2387, -0.0303], [7.9884, -12.8152, -2.4865], [6.425, -8.0052, -2.4645], [9.6183, -9.6182, -1.2352], [9.6184, -9.6182, -3.7053], [3.1931, -1.6129, -2.4645], [1.6295, -16.0394, -2.4865], [12.8154, -7.9885, -4.9242], [1.63, -12.8154, -4.9243], [9.6182, -9.6183, -6.1755], [9.6181, -9.6181, -8.6458], [12.8121, -11.2316, -7.4234], [11.2385, -6.4221, -7.3809], [3.1938, -8.0049, 0.0128], [1.6133, -3.194, 0.0125], [4.8089, -14.4273, -8.6199], [4.8092, -4.8091, -1.2294], [-1.6134, -16.0423, 0.0126], [-3.194, -11.2314, 0.0127], [-1.6131, -12.8114, -2.4649], [-3.1976, -7.9885, -2.4864], [0.0, -9.6183, -6.1754], [0.0, -9.6182, -8.6457], [3.1963, -11.2389, -7.3805], [1.6132, -6.4242, -7.423], [-6.4221, -7.9977, -0.0302], [1.6205, -12.8145, -0.0301], [4.1106, -12.302, -4.9073], [10.3481, -11.7722, -7.4182], [4.8151, -9.6195, -6.1758], [9.617, -14.4333, -6.1757], [6.9344, -13.7278, -4.9073], [7.4659, -10.3524, -7.4052], [8.8827, -11.7755, -4.9359], [2.1571, -10.3536, -4.936], [12.2776, -13.7026, -7.408], [5.5275, -12.2812, -7.4154], [-0.7359, -7.4609, -2.4747], [5.5325, -6.9605, -4.9406], [0.0048, -4.809, -3.7053], [4.809, -9.6134, -3.7053], [2.1496, -8.8904, -2.4675], [2.6577, -5.5326, -4.9406], [4.0855, -6.9604, -2.4698], [-2.6838, -5.5082, -2.503], [7.4687, -8.8902, -4.943], [0.7277, -7.4686, -4.9427], [4.0857, -2.6579, -4.9408], [0.7343, -11.7705, -7.4052], [14.4214, -9.6172, -6.1757], [9.6194, -4.8029, -6.1758], [6.9605, -4.0854, -4.9406], [7.4644, -0.73, -7.4182], [-0.7279, -11.7679, -4.9429], [11.768, -10.3462, -4.9431], [2.663, -13.7092, -7.415], [5.534, -2.6593, -7.4082], [4.0906, -12.2811, 0.0045], [0.7279, -2.1498, -2.4677], [4.803, -9.6194, -1.2349], [-0.0013, -4.803, -1.235], [-2.6627, -4.0907, 0.0043], [7.4612, -10.3536, -2.4744], [-0.7341, -2.1521, -0.0054], [2.1521, -10.3524, -0.0054], [2.6579, -4.0855, -2.47], [5.508, -12.3018, -2.5027], [8.8903, -7.4686, -2.4677], [5.5081, -16.5528, -4.9079], [-0.0046, -14.4274, -3.7054], [-4.8093, -9.623, -3.7053], [2.1573, -18.5011, -2.4747], [2.6837, -15.1263, -4.9075], [4.1097, -16.5526, -2.5033], [6.9604, -5.5326, -2.47], [-2.1571, -8.8825, -4.9362], [10.3536, -7.461, -4.9365], [8.888, -7.4643, -7.4182], [5.5339, -6.9589, -0.0025], [9.6184, -4.8161, -8.6459], [14.4343, -9.6182, -8.6458], [11.7703, -8.8841, -7.4052], [2.6592, -5.5339, -0.0029], [13.7089, -6.9554, -7.4151], [6.9589, -5.5339, -7.4082], [7.4643, -8.8881, 0.0076], [0.7298, -7.4643, 0.0072], [-5.534, -12.2775, -0.0026], [0.7354, -11.7755, -2.4745], [-4.8032, -9.6169, -1.2349], [0.0012, -14.4333, -1.2349], [-2.6593, -13.7023, -0.0026], [-2.1495, -10.346, -2.4679], [-0.73, -11.7721, 0.0076], [-7.4644, -10.3481, 0.0076], [2.6838, -13.7286, -2.503], [-4.0857, -12.2759, -2.4701], [8.884, -17.0842, -7.4052], [-4.0908, -6.9552, 0.0047], [9.6182, -14.4205, -8.6458], [4.8021, -9.6182, -8.6458], [2.1538, -8.8883, -7.4181], [2.6629, -15.1457, 0.0046], [4.0841, -6.959, -7.4081], [6.9551, -15.1456, -7.4151], [-2.1524, -8.884, -0.0054], [0.7341, -17.0842, -0.0054]]}}, {"defect": "Si vacancy", "stoichiometric": {"effective formation energy, eV": {"r²SCAN": 1.51, "PBEsol": 1.67, "RPBE": 1.34}, "log10 of its share of the sites at 400 °C": {"r²SCAN": -13.0, "PBEsol": -14.3, "RPBE": -11.8}}, "0.2 at.% more Si": {"effective formation energy, eV": {"r²SCAN": 2.34, "PBEsol": 2.62, "RPBE": 1.94}, "log10 of its share of the sites at 400 °C": {"r²SCAN": -16.8, "PBEsol": -18.0, "RPBE": -13.9}}, "0.2 at.% more W": {"effective formation energy, eV": {"r²SCAN": 1.2, "PBEsol": 1.31, "RPBE": 1.12}, "log10 of its share of the sites at 400 °C": {"r²SCAN": -11.5, "PBEsol": -12.4, "RPBE": -11.0}}, "r²SCAN relaxation volume": -4.6, "in r²SCAN": {"parts": [{"part": "Si vacancy", "site's multiplicity and symmetry": "8, m.2m", "neighbours": {"W": "2 at 2.48, 2 at 2.49, 2 at 2.52, 4 at 2.81"}, "neighbours in the perfect cell": {"W": "2 at 2.53, 2 at 2.56, 2 at 2.60, 4 at 2.83"}, "neighbours' mean Bader charges": {"W": 0.28}}]}}, {"defect": "W vacancy", "stoichiometric": {"effective formation energy, eV": {"r²SCAN": 0.5, "PBEsol": 0.58, "RPBE": 0.36}, "log10 of its share of the sites at 400 °C": {"r²SCAN": -4.6, "PBEsol": -5.2, "RPBE": -3.6}}, "0.2 at.% more Si": {"effective formation energy, eV": {"r²SCAN": 0.0, "PBEsol": 0.02, "RPBE": 0.0}, "log10 of its share of the sites at 400 °C": {"r²SCAN": -2.3, "PBEsol": -3.0, "RPBE": -2.3}}, "0.2 at.% more W": {"effective formation energy, eV": {"r²SCAN": 0.68, "PBEsol": 0.8, "RPBE": 0.49}, "log10 of its share of the sites at 400 °C": {"r²SCAN": -5.5, "PBEsol": -6.4, "RPBE": -4.0}}, "r²SCAN relaxation volume": -7.7, "in r²SCAN": {"parts": [{"part": "W vacancy", "site's multiplicity and symmetry": "4, -42m", "neighbours": {"W": "2 at 2.29, 8 at 3.02", "Si": "4 at 2.40"}, "neighbours in the perfect cell": {"W": "2 at 2.47, 8 at 3.02", "Si": "4 at 2.60"}, "neighbours' mean Bader charges": {"W": 0.31, "Si": -0.37}}]}, "structure": {"elements, in order": "Si48W79", "positions": [[4.8155, -14.4354, -3.7013], [4.8092, -14.4414, -6.1756], [-1.6122, -6.4213, -4.9363], [6.3521, -11.1611, -5.1854], [8.0036, -12.8127, -7.4052], [6.3522, -8.0752, -7.1656], [0.0, -9.6156, -1.2351], [-0.0081, -9.6119, -3.7013], [3.2048, -11.2225, -2.5156], [1.6066, -6.4157, -2.4937], [3.2661, -8.0752, -5.1856], [1.6123, -3.1969, -4.9364], [4.8029, -4.8009, -3.7013], [4.8092, -4.7949, -6.1756], [8.0036, -6.4238, -4.9462], [6.4186, -1.6093, -4.934], [8.0061, -3.1968, -7.4149], [6.4186, -17.6271, -7.4172], [4.8155, -4.8009, -8.6499], [4.8118, -14.4273, -1.2351], [-1.6066, -6.4156, 0.0235], [6.4174, -11.2264, -0.0425], [8.0117, -12.8207, -2.4937], [6.4135, -8.0138, -2.5156], [9.6183, -9.6208, -1.2351], [9.6265, -9.6245, -3.7013], [3.2009, -1.6082, -2.4277], [1.6173, -16.0446, -2.4609], [12.818, -8.0089, -4.934], [1.6147, -12.8126, -4.9462], [9.6323, -9.6182, -6.1756], [9.6264, -9.6119, -8.6498], [12.818, -11.2276, -7.4171], [11.2305, -6.4213, -7.4148], [3.2009, -8.01, -0.0424], [1.6066, -3.2025, 0.0236], [4.8028, -14.4355, -8.6498], [4.8065, -4.8091, -1.2351], [-1.6172, -16.0447, -0.0093], [-3.2047, -11.2226, 0.0454], [-1.6172, -12.81, -2.4609], [-3.2008, -8.0099, -2.4277], [-0.0141, -9.6182, -6.1756], [-0.0081, -9.6245, -8.6499], [3.2663, -11.1611, -7.1657], [1.6148, -6.4238, -7.4048], [-6.4134, -8.0139, 0.0453], [1.6173, -12.81, -0.0093], [4.1057, -12.2765, -4.9187], [10.3458, -11.7665, -7.4104], [9.6183, -14.4273, -6.1813], [6.9519, -13.6709, -4.9489], [7.4673, -10.3218, -7.4327], [8.8618, -11.7609, -4.9489], [2.1508, -10.3218, -4.9188], [12.2791, -13.6999, -7.4106], [5.5127, -12.2765, -7.4325], [-0.7275, -7.4653, -2.4721], [5.5126, -6.9599, -4.9188], [0.0001, -4.8091, -3.7125], [4.8092, -9.6181, -3.8886], [2.1515, -8.8714, -2.4711], [2.6666, -5.5652, -4.9489], [4.0625, -6.9606, -2.4711], [-2.6561, -5.5366, -2.4723], [7.4675, -8.9146, -4.9186], [0.7563, -7.4755, -4.9489], [4.0797, -2.6512, -4.9328], [0.7566, -11.7609, -7.4023], [14.4274, -9.6182, -6.1756], [9.6183, -4.809, -6.1699], [6.9575, -4.0816, -4.9407], [7.4604, -0.7296, -7.4184], [-0.7275, -11.7665, -4.9408], [11.7761, -10.3479, -4.9328], [2.6665, -13.671, -7.4023], [5.5387, -2.6512, -7.4184], [4.0857, -12.2704, -0.0137], [0.7276, -2.1529, -2.4723], [4.8091, -9.6181, -1.3407], [0.0001, -4.8091, -1.2351], [-2.6562, -4.0816, 0.002], [7.4668, -10.3651, -2.4712], [-0.7276, -2.1529, 0.002], [2.1569, -10.3417, -0.0136], [2.6563, -4.0816, -2.4721], [5.5559, -12.2758, -2.4712], [8.891, -7.4693, -2.4715], [5.5388, -16.5852, -4.9327], [0.0, -14.4273, -3.7007], [-4.8091, -9.6182, -3.6643], [2.157, -18.5129, -2.4565], [2.6609, -15.1548, -4.9407], [4.0858, -16.5842, -2.4566], [6.9581, -5.5361, -2.4714], [-2.1578, -8.8886, -4.9327], [10.3458, -7.4699, -4.9407], [8.8619, -7.4754, -7.4021], [5.5325, -6.966, -0.0136], [9.6183, -4.8091, -8.6387], [14.4274, -9.6182, -8.6868], [11.7761, -8.8885, -7.4184], [2.6562, -5.5366, 0.002], [13.6979, -6.967, -7.4184], [6.9518, -5.5653, -7.4022], [7.4614, -8.8947, -0.0137], [0.7276, -7.4653, 0.002], [-5.5558, -12.2758, 0.0009], [0.7272, -11.7671, -2.4714], [-4.809, -9.6182, -1.1295], [0.0001, -14.4274, -1.2351], [-2.6601, -13.7003, 0.0012], [-2.1569, -10.3416, -2.4566], [-0.7272, -11.7671, 0.0012], [-7.4667, -10.365, 0.0007], [2.6603, -13.7002, -2.4715], [-4.0857, -12.2704, -2.4566], [8.8908, -17.0882, -7.4105], [-4.0624, -6.9606, 0.001], [9.6184, -14.4274, -8.6505], [4.8092, -9.618, -8.4626], [2.1508, -8.9147, -7.4324], [2.6603, -15.1544, 0.0012], [4.1058, -6.9598, -7.4325], [6.9575, -15.1548, -7.4104], [-2.1515, -8.8713, 0.0012], [0.7272, -17.0875, 0.0012]]}}, {"defect": "W vacancy", "stoichiometric": {"effective formation energy, eV": {"r²SCAN": 1.3, "PBEsol": 1.42, "RPBE": 1.19}, "log10 of its share of the sites at 400 °C": {"r²SCAN": -9.6, "PBEsol": -10.6, "RPBE": -8.8}}, "0.2 at.% more Si": {"effective formation energy, eV": {"r²SCAN": 0.8, "PBEsol": 0.85, "RPBE": 0.83}, "log10 of its share of the sites at 400 °C": {"r²SCAN": -7.3, "PBEsol": -8.4, "RPBE": -7.6}}, "0.2 at.% more W": {"effective formation energy, eV": {"r²SCAN": 1.48, "PBEsol": 1.64, "RPBE": 1.32}, "log10 of its share of the sites at 400 °C": {"r²SCAN": -10.5, "PBEsol": -11.7, "RPBE": -9.3}}, "r²SCAN relaxation volume": -3.6, "in r²SCAN": {"parts": [{"part": "W vacancy", "site's multiplicity and symmetry": "16, m..", "neighbours": {"Si": "1 at 2.36, 1 at 2.40, 2 at 2.46, 2 at 2.74", "W": "1 at 2.73, 2 at 2.92, 2 at 3.01, 2 at 3.22"}, "neighbours in the perfect cell": {"Si": "1 at 2.53, 1 at 2.56, 2 at 2.58, 2 at 2.83", "W": "1 at 2.73, 2 at 2.87, 2 at 3.02, 2 at 3.19"}, "neighbours' mean Bader charges": {"Si": -0.4, "W": 0.29}}]}}, {"defect": "Si on W's site", "stoichiometric": {"effective formation energy, eV": {"r²SCAN": 1.73, "PBEsol": 1.51, "RPBE": 1.56}, "log10 of its share of the sites at 400 °C": {"r²SCAN": -10.4, "PBEsol": -8.7, "RPBE": -9.1}}, "0.2 at.% more Si": {"effective formation energy, eV": {"r²SCAN": 0.4, "PBEsol": 0.0, "RPBE": 0.61}, "log10 of its share of the sites at 400 °C": {"r²SCAN": -4.2, "PBEsol": -2.8, "RPBE": -5.7}}, "0.2 at.% more W": {"effective formation energy, eV": {"r²SCAN": 2.23, "PBEsol": 2.09, "RPBE": 1.92}, "log10 of its share of the sites at 400 °C": {"r²SCAN": -12.7, "PBEsol": -11.7, "RPBE": -10.4}}, "r²SCAN relaxation volume": -1.8, "in r²SCAN": {"parts": [{"part": "Si on W's site", "site's multiplicity and symmetry": "4, -42m", "neighbours": {"Si": "1 at 2.38, 2 at 2.59, 1 at 2.97", "W": "2 at 2.39, 2 at 2.62, 2 at 2.79"}, "Bader charge": -0.04, "Bader volume": 12.1}]}, "structure": {"elements, in order": "Si49W79", "positions": [[4.813, -14.4362, -3.6949], [4.8089, -14.4523, -6.1727], [-1.6154, -6.4244, -4.9397], [6.4293, -11.2015, -5.0515], [7.9898, -12.8084, -7.3917], [6.3802, -8.0467, -7.1894], [-0.0022, -9.6198, -1.2308], [-0.0089, -9.6143, -3.6948], [3.2089, -11.2186, -2.5336], [1.6126, -6.4241, -2.4843], [3.2265, -7.9979, -5.0517], [1.6166, -3.1926, -4.9342], [4.8071, -4.7975, -3.6995], [4.8101, -4.7807, -6.1756], [8.0129, -6.4143, -4.9497], [6.42, -1.6081, -4.9309], [7.9896, -3.2021, -7.4136], [6.4205, -17.6252, -7.4192], [4.8114, -4.8081, -8.6473], [4.8076, -14.4295, -1.2308], [-1.6147, -6.4239, 0.0201], [6.4166, -11.228, -0.0179], [8.0032, -12.8149, -2.4846], [6.4261, -8.0011, -2.5096], [9.6072, -9.6117, -1.2416], [9.6297, -9.6202, -3.6995], [3.1984, -1.6107, -2.4579], [1.6167, -16.0372, -2.4623], [12.8191, -8.0073, -4.9311], [1.6236, -12.8036, -4.9685], [9.6466, -9.6171, -6.1755], [9.6191, -9.6161, -8.6472], [12.816, -11.2296, -7.4182], [11.2255, -6.4377, -7.4136], [3.1995, -8.0108, -0.0176], [1.6153, -3.194, -0.0004], [4.8099, -14.4367, -8.6504], [4.8157, -4.8203, -1.2415], [-1.6143, -16.0417, -0.0007], [-3.2032, -11.2227, 0.061], [-1.6099, -12.8107, -2.4622], [-3.2012, -8.0103, -2.4482], [-0.0249, -9.6185, -6.1727], [-0.009, -9.6176, -8.6505], [3.1024, -11.3253, -7.6703], [1.6187, -6.4375, -7.3921], [-6.4134, -8.0122, 0.0608], [1.6133, -12.8143, -0.0011], [4.4091, -10.0187, -6.1666], [4.1084, -12.3122, -4.9356], [10.3459, -11.7685, -7.4132], [9.6187, -14.427, -6.1767], [6.9564, -13.6939, -4.9346], [7.491, -10.3183, -7.3892], [8.8972, -11.7642, -4.937], [2.1152, -10.3182, -4.936], [12.2769, -13.6995, -7.413], [5.4889, -12.2801, -7.3831], [-0.733, -7.4689, -2.4638], [5.5322, -6.9218, -4.9359], [-0.0021, -4.8112, -3.7068], [4.8345, -9.5928, -3.8554], [2.1552, -8.8917, -2.4703], [2.663, -5.5309, -4.9369], [4.078, -6.9636, -2.4727], [-2.6598, -5.5423, -2.4637], [7.5049, -8.8955, -4.9362], [0.7334, -7.4708, -4.9345], [4.0849, -2.6485, -4.9312], [0.6837, -11.7671, -7.4147], [14.4278, -9.6177, -6.1751], [9.6221, -4.8053, -6.1752], [6.9597, -4.08, -4.9403], [7.4563, -0.7253, -7.4207], [-0.7308, -11.7638, -4.9267], [11.7787, -10.3422, -4.9311], [2.6603, -13.7436, -7.4147], [5.5304, -2.6513, -7.4224], [4.078, -12.2741, -0.0115], [0.7295, -2.1498, -2.4681], [4.8116, -9.6158, -1.2973], [-0.0016, -4.8105, -1.2361], [-2.6608, -4.0778, -0.0048], [7.4638, -10.349, -2.4729], [-0.7352, -2.1507, -0.0148], [2.1533, -10.3494, -0.0115], [2.6592, -4.0793, -2.4682], [5.5361, -12.2723, -2.4702], [8.8974, -7.4612, -2.4674], [5.5352, -16.585, -4.9301], [0.0091, -14.4183, -3.7029], [-4.8091, -9.618, -3.6715], [2.1556, -18.4989, -2.4673], [2.6634, -15.1584, -4.9266], [4.0797, -16.582, -2.4547], [6.9662, -5.53, -2.4673], [-2.1575, -8.8923, -4.9301], [10.3469, -7.4677, -4.9404], [8.8763, -7.4714, -7.4145], [5.5376, -6.9658, -0.0119], [9.6203, -4.8073, -8.6476], [14.4258, -9.62, -8.6789], [11.7759, -8.8973, -7.4225], [2.6584, -5.5446, -0.015], [13.702, -6.9713, -7.4207], [6.9559, -5.5513, -7.4143], [7.4618, -8.8901, -0.0119], [0.7311, -7.47, -0.0047], [-5.5247, -12.2895, -0.0328], [0.7291, -11.7696, -2.4594], [-4.8092, -9.6184, -1.1696], [-0.0004, -14.4277, -1.2314], [-2.6612, -13.6979, 0.006], [-2.1545, -10.3475, -2.4548], [-0.7313, -11.7704, 0.0055], [-7.48, -10.3335, -0.033], [2.6576, -13.6979, -2.4595], [-4.0714, -12.2716, -2.4674], [8.8919, -17.092, -7.408], [-4.0793, -6.9657, 0.0034], [9.6161, -14.4293, -8.6435], [4.8331, -9.5944, -8.482], [2.1471, -8.9389, -7.3833], [2.6571, -15.159, 0.0057], [4.1084, -6.9366, -7.3895], [6.9539, -15.1541, -7.4081], [-2.1568, -8.889, 0.0032], [0.7291, -17.0886, 0.0059]]}}, {"defect": "Si on W's site", "stoichiometric": {"effective formation energy, eV": {"r²SCAN": 2.4, "PBEsol": 2.11, "RPBE": 2.17}, "log10 of its share of the sites at 400 °C": {"r²SCAN": -15.6, "PBEsol": -13.4, "RPBE": -13.9}}, "0.2 at.% more Si": {"effective formation energy, eV": {"r²SCAN": 1.07, "PBEsol": 0.6, "RPBE": 1.22}, "log10 of its share of the sites at 400 °C": {"r²SCAN": -9.5, "PBEsol": -7.5, "RPBE": -10.4}}, "0.2 at.% more W": {"effective formation energy, eV": {"r²SCAN": 2.9, "PBEsol": 2.69, "RPBE": 2.52}, "log10 of its share of the sites at 400 °C": {"r²SCAN": -18.0, "PBEsol": -16.4, "RPBE": -15.1}}, "r²SCAN relaxation volume": 0.3, "in r²SCAN": {"parts": [{"part": "Si on W's site", "site's multiplicity and symmetry": "16, m..", "neighbours": {"Si": "1 at 2.40, 1 at 2.68, 2 at 2.83, 2 at 2.85", "W": "1 at 2.52, 2 at 2.66, 2 at 2.69"}, "Bader charge": -0.07, "Bader volume": 13.2}]}}, {"defect": "W on Si's site", "stoichiometric": {"effective formation energy, eV": {"r²SCAN": 0.5, "PBEsol": 0.58, "RPBE": 0.36}, "log10 of its share of the sites at 400 °C": {"r²SCAN": -5.0, "PBEsol": -5.7, "RPBE": -4.0}}, "0.2 at.% more Si": {"effective formation energy, eV": {"r²SCAN": 1.83, "PBEsol": 2.09, "RPBE": 1.31}, "log10 of its share of the sites at 400 °C": {"r²SCAN": -11.2, "PBEsol": -11.6, "RPBE": -7.4}}, "0.2 at.% more W": {"effective formation energy, eV": {"r²SCAN": 0.0, "PBEsol": 0.0, "RPBE": 0.0}, "log10 of its share of the sites at 400 °C": {"r²SCAN": -2.7, "PBEsol": -2.7, "RPBE": -2.7}}, "r²SCAN relaxation volume": 6.1, "in r²SCAN": {"parts": [{"part": "W on Si's site", "site's multiplicity and symmetry": "8, m.2m", "neighbours": {"W": "2 at 2.55, 2 at 2.68, 2 at 2.75, 4 at 2.83", "Si": "2 at 3.12"}, "Bader charge": -0.0, "Bader volume": 15.1}]}, "structure": {"elements, in order": "Si47W81", "positions": [[4.7839, -14.4161, -3.6983], [4.7838, -14.4161, -6.1827], [6.4191, -11.2169, -4.9404], [8.007, -12.8018, -7.4099], [6.4216, -8.0057, -7.4167], [0.0102, -9.6191, -1.2299], [0.0112, -9.6434, -3.6983], [3.1927, -11.2346, -2.4759], [1.6254, -6.4204, -2.471], [3.2103, -8.0082, -4.9405], [1.6242, -3.1849, -4.9406], [4.8132, -4.8091, -3.7042], [4.8132, -4.8091, -6.1767], [7.9986, -6.4286, -4.9405], [6.4089, -1.6584, -4.9405], [8.0013, -3.1979, -7.4127], [6.4577, -17.5878, -7.3038], [4.8096, -4.809, -8.6474], [4.8083, -14.4171, -1.2299], [-1.6169, -6.426, -0.0471], [6.4242, -11.2303, -0.0013], [8.007, -12.8019, -2.4711], [6.4217, -8.0057, -2.4643], [9.6184, -9.6177, -1.2336], [9.6183, -9.6141, -3.7042], [3.2004, -1.6087, -2.4552], [1.6112, -16.0443, -2.4684], [12.769, -8.0185, -4.9405], [1.6069, -12.8204, -4.9405], [9.6182, -9.6141, -6.1767], [9.6183, -9.6177, -8.6474], [12.8186, -11.2269, -7.4258], [11.2294, -6.426, -7.4126], [3.197, -8.0032, -0.0013], [1.611, -3.1981, -0.0001], [4.8082, -14.4171, -8.6511], [4.8097, -4.809, -1.2336], [-1.6169, -16.0443, 0.0471], [-3.194, -11.2302, 0.0014], [-1.6169, -12.8162, -2.4684], [-3.1605, -7.9697, -2.577], [0.0112, -9.6434, -6.1826], [0.0102, -9.6191, -8.651], [3.1927, -11.2346, -7.4053], [1.6254, -6.4203, -7.4097], [-6.4212, -8.0032, 0.0014], [1.611, -12.8164, 0.0], [4.0772, -12.2778, -4.9405], [10.3483, -11.7604, -7.4152], [4.8124, -9.6149, -6.1785], [9.6347, -14.4108, -6.1709], [6.9258, -13.6467, -4.9405], [7.4683, -10.3394, -7.411], [8.9015, -11.7642, -4.9404], [2.1494, -10.3502, -4.9405], [12.2852, -13.6973, -7.4152], [5.5295, -12.2662, -7.4122], [-0.6816, -7.4848, -2.4913], [5.5356, -6.9585, -4.9405], [0.0166, -4.7926, -3.7101], [4.8124, -9.6149, -3.7025], [2.1611, -8.8978, -2.4686], [2.6631, -5.5259, -4.9405], [4.0879, -6.9591, -2.4699], [-2.6756, -5.4906, -2.4915], [7.4689, -8.8916, -4.9405], [0.7805, -7.5015, -4.9405], [4.0847, -2.658, -4.9405], [0.7214, -11.776, -7.4164], [14.4293, -9.6163, -6.1761], [9.611, -4.8163, -6.1795], [6.9645, -4.1068, -4.9405], [7.4682, -0.7271, -7.4472], [-0.7392, -11.783, -4.9405], [11.7694, -10.3427, -4.9405], [2.6512, -13.7059, -7.4164], [5.5355, -2.655, -7.4131], [4.0803, -12.2695, 0.0073], [0.73, -2.1422, -2.4657], [4.81, -9.6174, -1.2289], [-0.0044, -4.8135, -1.2464], [-2.6561, -4.0737, 0.0205], [7.4683, -10.3394, -2.4699], [-0.7249, -2.1514, -0.0044], [2.1578, -10.3471, 0.0073], [2.6669, -4.0792, -2.4657], [5.5295, -12.2662, -2.4686], [8.8871, -7.4665, -2.4634], [5.3902, -16.5826, -4.9405], [-0.0071, -14.4345, -3.7015], [-4.8072, -9.6163, -3.7049], [2.1542, -18.51, -2.4679], [2.6444, -15.1666, -4.9405], [4.082, -16.5773, -2.4338], [6.9608, -5.5402, -2.4633], [-2.1553, -9.0371, -4.9405], [10.3206, -7.4628, -4.9405], [8.8871, -7.4665, -7.4177], [5.5409, -6.9574, -0.0028], [9.6083, -4.819, -8.6525], [14.4536, -9.592, -8.6367], [11.7724, -8.8918, -7.4131], [2.6577, -5.534, -0.0044], [13.7003, -6.9591, -7.4473], [6.9608, -5.5402, -7.4177], [7.47, -8.8865, -0.0028], [0.7355, -7.4652, 0.0205], [-5.5378, -12.2695, -0.0073], [0.7214, -11.776, -2.4646], [-4.7828, -9.5919, -1.2443], [-0.0099, -14.4373, -1.2285], [-2.6561, -13.6919, -0.0204], [-2.15, -10.3454, -2.4338], [-0.7249, -11.7697, 0.0044], [-7.4604, -10.347, -0.0073], [2.6513, -13.706, -2.4646], [-4.0826, -12.2732, -2.4679], [8.9368, -17.1029, -7.3896], [-4.0774, -6.9573, 0.0028], [9.6138, -14.4317, -8.6345], [4.81, -9.6174, -8.6521], [2.1611, -8.8978, -7.4123], [2.6577, -15.1522, 0.0044], [4.0879, -6.959, -7.411], [6.9426, -15.1087, -7.3895], [-2.1482, -8.8864, 0.0028], [0.7354, -17.0834, -0.0205], [-1.719, -6.528, -4.9405]]}}, {"defect": "W on Si's site", "stoichiometric": {"effective formation energy, eV": {"r²SCAN": 1.55, "PBEsol": 1.55, "RPBE": 1.24}, "log10 of its share of the sites at 400 °C": {"r²SCAN": -11.4, "PBEsol": -11.4, "RPBE": -9.1}}, "0.2 at.% more Si": {"effective formation energy, eV": {"r²SCAN": 2.88, "PBEsol": 3.06, "RPBE": 2.19}, "log10 of its share of the sites at 400 °C": {"r²SCAN": -17.6, "PBEsol": -17.4, "RPBE": -12.5}}, "0.2 at.% more W": {"effective formation energy, eV": {"r²SCAN": 1.05, "PBEsol": 0.97, "RPBE": 0.88}, "log10 of its share of the sites at 400 °C": {"r²SCAN": -9.1, "PBEsol": -8.5, "RPBE": -7.8}}, "r²SCAN relaxation volume": 8.6, "in r²SCAN": {"parts": [{"part": "W on Si's site", "site's multiplicity and symmetry": "4, 422", "neighbours": {"Si": "2 at 2.51", "W": "8 at 2.65"}, "Bader charge": -0.13, "Bader volume": 14.8}]}}, {"defect": "Si interstitial", "stoichiometric": {"effective formation energy, eV": {"r²SCAN": 5.44, "PBEsol": 5.22, "RPBE": 5.08}, "log10 of its share of the sites at 400 °C": {"r²SCAN": -36.6, "PBEsol": -34.9, "RPBE": -33.9}}, "0.2 at.% more Si": {"effective formation energy, eV": {"r²SCAN": 4.6, "PBEsol": 4.27, "RPBE": 4.49}, "log10 of its share of the sites at 400 °C": {"r²SCAN": -32.7, "PBEsol": -31.2, "RPBE": -31.8}}, "0.2 at.% more W": {"effective formation energy, eV": {"r²SCAN": 5.75, "PBEsol": 5.58, "RPBE": 5.3}, "log10 of its share of the sites at 400 °C": {"r²SCAN": -38.0, "PBEsol": -36.8, "RPBE": -34.7}}, "r²SCAN relaxation volume": 17.2, "in r²SCAN": {"parts": [{"part": "Si interstitial", "neighbours": {"Si": "2 at 2.24, 1 at 2.65", "W": "2 at 2.27, 2 at 2.55, 2 at 2.77"}, "Bader charge": 0.09, "Bader volume": 10.5}]}, "structure": {"elements, in order": "Si49W80", "positions": [[4.8234, -14.4441, -3.6877], [4.814, -14.4188, -6.1701], [-1.6114, -6.4382, -4.974], [6.4333, -11.2294, -4.9288], [8.004, -12.8242, -7.4174], [6.4203, -8.0109, -7.4841], [-0.0118, -9.6172, -1.2132], [-0.0207, -9.597, -3.6522], [3.2067, -11.2294, -2.4356], [1.6111, -6.4335, -2.4823], [3.2003, -8.0187, -4.9445], [1.6112, -3.207, -4.9752], [4.8258, -4.8236, -3.7232], [4.8106, -4.8148, -6.1826], [7.992, -6.4251, -4.9263], [6.3795, -1.6137, -4.9458], [7.9235, -3.2351, -7.5295], [6.4272, -17.6161, -7.4227], [4.8089, -4.8088, -8.6458], [4.8148, -14.4288, -1.2281], [-1.6074, -6.4203, 0.0734], [6.4972, -11.2493, 0.0182], [8.0182, -12.8187, -2.4662], [6.438, -8.0071, -2.4367], [9.5715, -9.5868, -1.2976], [9.597, -9.5978, -3.7583], [3.1831, -1.6241, -2.5618], [1.6137, -15.9977, -2.465], [12.8212, -7.9812, -5.0056], [1.6241, -12.8017, -4.8483], [9.6171, -9.6066, -6.1974], [9.6155, -9.6156, -8.6458], [12.8078, -11.2312, -7.4204], [11.2346, -6.3848, -7.3955], [3.206, -8.0044, 0.0068], [1.6451, -3.2929, -0.5341], [4.785, -14.4033, -8.6459], [4.8004, -4.8141, -1.2408], [-1.6205, -16.0453, 0.0118], [-3.2338, -11.2346, -0.0152], [-1.6373, -12.8212, -2.4052], [-3.1931, -7.9921, -2.4847], [-0.0316, -9.5713, -6.1133], [0.0719, -9.6898, -8.6458], [3.2916, -11.2634, -6.8764], [1.631, -6.4969, -7.4292], [-6.3831, -7.9226, 0.1181], [1.6129, -12.8078, 0.0096], [1.9461, -1.9465, 1.2345], [4.1413, -12.3038, -4.8178], [10.3415, -11.769, -7.4276], [4.885, -9.5602, -6.149], [9.628, -14.445, -6.1919], [6.9653, -13.7066, -4.9494], [7.4711, -10.3325, -7.4043], [8.8773, -11.7746, -4.9902], [2.1266, -10.3088, -4.807], [12.2636, -13.7099, -7.415], [5.5629, -12.2747, -7.4072], [-0.7314, -7.4727, -2.473], [5.5395, -6.9548, -4.9205], [-0.0137, -4.8248, -3.7306], [4.8246, -9.6049, -3.6804], [2.1562, -8.8773, -2.4203], [2.6595, -5.5713, -4.9885], [4.0884, -6.9655, -2.4616], [-2.6638, -5.5396, -2.4905], [7.4726, -8.8869, -4.9376], [0.7392, -7.4711, -4.9349], [4.0705, -2.665, -4.9661], [0.4335, -11.8129, -6.9688], [14.4292, -9.6119, -6.1869], [9.5656, -4.786, -6.1649], [6.9397, -4.0851, -4.9059], [7.4786, -0.7354, -7.3847], [-0.8246, -11.7533, -4.7228], [11.7675, -10.3532, -5.0036], [2.6783, -13.6587, -7.3839], [5.5166, -2.6526, -7.4116], [4.0918, -12.2635, 0.0044], [0.6902, -2.1271, -2.6034], [4.8266, -9.6283, -1.219], [-0.0582, -4.8852, -1.2621], [-2.6515, -4.0998, -0.0115], [7.471, -10.3576, -2.4757], [-0.5353, -2.1562, 0.0233], [2.1506, -10.3417, 0.017], [2.6854, -4.1414, -2.5931], [5.5709, -12.2778, -2.4224], [8.8958, -7.446, -2.4839], [5.54, -16.5651, -4.9616], [-0.0202, -14.4211, -3.6942], [-4.8155, -9.5983, -3.7166], [2.135, -18.4119, -2.6879], [2.6503, -15.1416, -4.9307], [4.0852, -16.5579, -2.5048], [6.9468, -5.5401, -2.4492], [-2.1724, -8.896, -4.9267], [10.3406, -7.4429, -4.9684], [8.9034, -7.4549, -7.4252], [5.5452, -6.958, 0.0062], [9.6977, -4.7472, -8.6623], [14.4391, -9.6261, -8.6445], [11.7706, -8.873, -7.4286], [2.6567, -5.5636, -0.0037], [13.6899, -6.9421, -7.4213], [6.9589, -5.5504, -7.4046], [7.4983, -8.9052, 0.0287], [0.7141, -7.4712, -0.0062], [-5.5782, -12.2966, -0.027], [0.7346, -11.7677, -2.4069], [-4.8322, -9.5655, -1.246], [-0.0064, -14.4292, -1.2239], [-2.6763, -13.6898, 0.0104], [-2.1756, -10.3407, -2.4421], [-0.7454, -11.7705, 0.0181], [-7.4235, -10.0504, -0.4416], [2.6649, -13.6887, -2.4447], [-4.095, -12.2686, -2.4802], [8.9053, -17.1164, -7.4395], [-4.0678, -6.9588, -0.0059], [9.626, -14.4389, -8.6473], [4.7468, -9.6975, -8.6297], [2.1562, -9.0821, -7.4337], [2.6525, -15.1344, 0.0009], [4.0996, -6.9666, -7.3994], [6.9577, -15.1635, -7.4171], [-2.1633, -8.9035, 0.0148], [0.7354, -17.0966, -0.0261]]}}, {"defect": "Si interstitial", "stoichiometric": {"effective formation energy, eV": {"r²SCAN": 5.54, "PBEsol": 5.29, "RPBE": 5.21}, "log10 of its share of the sites at 400 °C": {"r²SCAN": -36.3, "PBEsol": -34.4, "RPBE": -33.8}}, "0.2 at.% more Si": {"effective formation energy, eV": {"r²SCAN": 4.71, "PBEsol": 4.35, "RPBE": 4.61}, "log10 of its share of the sites at 400 °C": {"r²SCAN": -32.5, "PBEsol": -30.7, "RPBE": -31.7}}, "0.2 at.% more W": {"effective formation energy, eV": {"r²SCAN": 5.85, "PBEsol": 5.65, "RPBE": 5.43}, "log10 of its share of the sites at 400 °C": {"r²SCAN": -37.8, "PBEsol": -36.3, "RPBE": -34.6}}, "r²SCAN relaxation volume": 16.0, "in r²SCAN": {"parts": [{"part": "Si interstitial", "neighbours": {"Si": "1 at 2.09, 1 at 2.52", "W": "2 at 2.31, 1 at 2.52, 2 at 2.58, 2 at 2.69"}, "Bader charge": 0.14, "Bader volume": 10.3}], "dumbbell": "Si and Si share Si's site, 2.09 Å apart along about ⟨001⟩.", "other atoms far off any site, with that distance": [["Si", 1.07]]}}, {"defect": "W on Si's site and Si interstitial, which the W interstitial can turn into", "stoichiometric": {"effective formation energy, eV": {"r²SCAN": 5.26, "PBEsol": 5.12, "RPBE": 4.72}, "log10 of its share of the sites at 400 °C": {"r²SCAN": -35.8, "PBEsol": -34.8, "RPBE": -31.8}}, "0.2 at.% more Si": {"effective formation energy, eV": {"r²SCAN": 5.76, "PBEsol": 5.69, "RPBE": 5.07}, "log10 of its share of the sites at 400 °C": {"r²SCAN": -38.1, "PBEsol": -37.0, "RPBE": -33.0}}, "0.2 at.% more W": {"effective formation energy, eV": {"r²SCAN": 5.07, "PBEsol": 4.9, "RPBE": 4.58}, "log10 of its share of the sites at 400 °C": {"r²SCAN": -35.0, "PBEsol": -33.7, "RPBE": -31.3}}, "r²SCAN relaxation volume": 24.2, "in r²SCAN": {"parts": [{"part": "W on Si's site", "site's multiplicity and symmetry": "8, m.2m", "neighbours": {"W": "2 at 2.59, 1 at 2.69, 2 at 2.73, 1 at 2.76, 1 at 2.79, 1 at 2.84, 1 at 2.96, 1 at 2.97", "Si": "1 at 2.71, 1 at 3.05"}, "Bader charge": 0.11, "Bader volume": 15.0}, {"part": "Si interstitial", "neighbours": {"Si": "1 at 2.29, 1 at 2.84", "W": "1 at 2.32, 1 at 2.42, 1 at 2.44, 2 at 2.59, 1 at 2.62, 1 at 2.71, 1 at 2.73"}, "Bader charge": -0.22, "Bader volume": 11.5}], "dumbbell": "Si and W share W's site, 2.32 Å apart along about ⟨1-10⟩.", "the parts' distances from each other, from an antisite's lattice site": [2.75], "other atoms far off any site, with that distance": [["W", 1.19], ["Si", 0.72], ["Si", 0.62]]}, "structure": {"elements, in order": "Si48W81", "positions": [[4.7616, -14.405, -3.7131], [4.7303, -14.4375, -6.2086], [6.4091, -11.1977, -4.9068], [7.9948, -12.8035, -7.3911], [6.4176, -8.0139, -7.4301], [0.0121, -9.6548, -1.2075], [0.0185, -9.6607, -3.7123], [3.1795, -11.2403, -2.4772], [1.7578, -6.6128, -1.7898], [3.2194, -8.0047, -4.9459], [1.6079, -3.2329, -4.7976], [4.84, -4.8079, -3.7152], [4.906, -4.7816, -6.2314], [8.007, -6.4213, -4.9315], [6.4251, -1.6364, -4.9339], [8.0016, -3.1902, -7.4161], [6.4403, -17.6028, -7.3393], [4.7865, -4.8213, -8.6486], [4.7807, -14.4118, -1.2238], [-1.6046, -6.415, -0.1563], [6.4262, -11.234, 0.0157], [7.8237, -12.6348, -1.8997], [6.4104, -7.9905, -2.4748], [9.6173, -9.611, -1.2356], [9.6155, -9.5995, -3.7074], [3.1757, -1.6275, -2.4792], [1.6083, -16.0472, -2.4674], [12.791, -8.016, -4.9295], [1.6006, -12.823, -4.9427], [9.6355, -9.5844, -6.191], [9.5999, -9.6603, -8.621], [12.8206, -11.2206, -7.3938], [11.2359, -6.4253, -7.4105], [3.1805, -7.9951, 0.0497], [1.6065, -3.2146, -0.0932], [4.8455, -14.4017, -8.6358], [4.8343, -4.8064, -1.2246], [-1.619, -16.0435, 0.045], [-3.1879, -11.235, -0.0223], [-1.6159, -12.8201, -2.4561], [-3.1294, -7.9362, -2.5728], [-0.0114, -9.7069, -6.2293], [0.02, -9.5863, -8.652], [3.1981, -11.2289, -7.4208], [1.6302, -6.4237, -7.3962], [-6.4179, -8.009, -0.0214], [1.6067, -12.8226, 0.0085], [-0.8661, -4.0828, -3.7023], [4.0608, -12.2634, -4.9713], [10.3564, -11.7686, -7.4249], [4.8108, -9.6125, -6.1856], [9.6365, -14.3812, -6.0707], [6.7778, -13.6332, -5.1079], [7.4511, -10.3297, -7.4296], [8.9035, -11.663, -5.0422], [2.1643, -10.348, -4.9798], [12.3022, -13.6737, -7.4593], [5.5136, -12.2477, -7.4464], [-0.6035, -7.5683, -2.4437], [5.54, -6.962, -4.9721], [0.8632, -5.6274, -3.7148], [4.7987, -9.6071, -3.6999], [2.1532, -8.9724, -2.4607], [2.8764, -5.5061, -5.1659], [4.1112, -6.9471, -2.4691], [-2.7311, -5.3903, -2.4737], [7.4707, -8.8843, -4.9621], [0.7642, -7.679, -5.1477], [4.0768, -2.664, -4.9474], [0.7459, -11.7928, -7.4043], [14.4411, -9.6086, -6.1675], [9.6136, -4.818, -6.2019], [6.9852, -4.0912, -4.9372], [7.4622, -0.7162, -7.4335], [-0.7285, -11.7955, -4.9408], [11.7717, -10.3619, -4.9354], [2.6389, -13.674, -7.3864], [5.5347, -2.6389, -7.4124], [4.0725, -12.2617, 0.0166], [0.6358, -2.1475, -2.5011], [4.7978, -9.6073, -1.2173], [-0.0319, -4.7796, -1.359], [-2.6974, -4.1116, 0.1403], [7.4579, -10.2803, -2.4702], [-0.6811, -2.1066, 0.1089], [2.1575, -10.355, 0.0324], [2.7208, -4.1237, -2.4625], [5.4596, -12.2609, -2.4734], [8.8828, -7.4598, -2.4618], [5.4402, -16.5666, -4.929], [-0.0059, -14.4344, -3.7006], [-4.798, -9.6127, -3.7015], [2.1515, -18.5167, -2.4728], [2.632, -15.166, -4.9337], [4.0826, -16.5725, -2.4455], [6.9699, -5.5383, -2.4633], [-2.1341, -8.9737, -4.9337], [10.3369, -7.4609, -4.931], [8.8598, -7.4596, -7.3692], [5.5364, -6.9609, 0.0114], [9.6109, -4.8216, -8.6914], [14.4425, -9.6024, -8.6333], [11.7781, -8.8966, -7.3878], [2.7199, -5.4809, 0.1234], [13.7076, -6.9683, -7.4206], [6.9898, -5.5677, -7.4029], [7.4615, -8.8837, 0.0035], [0.6676, -7.521, 0.1793], [-5.5398, -12.2623, -0.0165], [0.7144, -11.7916, -2.4643], [-4.7804, -9.5939, -1.2519], [-0.0074, -14.4409, -1.2079], [-2.6422, -13.6951, -0.0137], [-2.1404, -10.3445, -2.441], [-0.7253, -11.7853, 0.0083], [-7.4615, -10.3663, -0.038], [2.6332, -13.7058, -2.4626], [-4.0795, -12.2726, -2.4719], [8.8989, -17.1041, -7.4079], [-4.0581, -6.9601, -0.0244], [9.6121, -14.4319, -8.5974], [4.8166, -9.6253, -8.6672], [2.1853, -8.9215, -7.4828], [2.6468, -15.1608, -0.0071], [4.1134, -6.9836, -7.4774], [6.9433, -15.1448, -7.3932], [-2.1539, -8.8842, 0.0033], [0.7335, -17.0747, -0.0308], [-1.6393, -6.4435, -4.7805]]}}, {"defect": "W on Si's site and Si interstitial, which the W interstitial can turn into", "stoichiometric": {"effective formation energy, eV": {"r²SCAN": 5.44, "PBEsol": 5.29, "RPBE": 4.97}, "log10 of its share of the sites at 400 °C": {"r²SCAN": -36.7, "PBEsol": -35.6, "RPBE": -33.2}}, "0.2 at.% more Si": {"effective formation energy, eV": {"r²SCAN": 5.94, "PBEsol": 5.85, "RPBE": 5.32}, "log10 of its share of the sites at 400 °C": {"r²SCAN": -39.0, "PBEsol": -37.8, "RPBE": -34.4}}, "0.2 at.% more W": {"effective formation energy, eV": {"r²SCAN": 5.25, "PBEsol": 5.07, "RPBE": 4.83}, "log10 of its share of the sites at 400 °C": {"r²SCAN": -35.8, "PBEsol": -34.4, "RPBE": -32.7}}, "r²SCAN relaxation volume": 22.1, "in r²SCAN": {"parts": [{"part": "W on Si's site", "site's multiplicity and symmetry": "8, m.2m", "neighbours": {"Si": "1 at 2.46, 1 at 3.15", "W": "4 at 2.66, 1 at 2.69, 1 at 2.75, 2 at 2.78, 2 at 2.93"}, "Bader charge": 0.06, "Bader volume": 14.7}, {"part": "Si interstitial", "neighbours": {"Si": "1 at 2.09, 1 at 2.50", "W": "2 at 2.31, 1 at 2.54, 2 at 2.57, 2 at 2.70"}, "Bader charge": 0.08, "Bader volume": 10.5}], "dumbbell": "Si and Si share Si's site, 2.09 Å apart along about ⟨001⟩.", "the parts' distances from each other, from an antisite's lattice site": [4.02], "other atoms far off any site, with that distance": [["Si", 1.06]]}}, {"defect": "W interstitial", "stoichiometric": {"effective formation energy, eV": {"r²SCAN": 5.99, "PBEsol": 5.91, "RPBE": 5.48}, "log10 of its share of the sites at 400 °C": {"r²SCAN": -42.5, "PBEsol": -41.9, "RPBE": -38.7}}, "0.2 at.% more Si": {"effective formation energy, eV": {"r²SCAN": 6.49, "PBEsol": 6.47, "RPBE": 5.84}, "log10 of its share of the sites at 400 °C": {"r²SCAN": -44.8, "PBEsol": -44.1, "RPBE": -40.0}}, "0.2 at.% more W": {"effective formation energy, eV": {"r²SCAN": 5.8, "PBEsol": 5.69, "RPBE": 5.35}, "log10 of its share of the sites at 400 °C": {"r²SCAN": -41.6, "PBEsol": -40.7, "RPBE": -38.2}}, "r²SCAN relaxation volume": 25.3, "in r²SCAN": {"parts": [{"part": "W interstitial", "neighbours": {"Si": "2 at 2.28", "W": "4 at 2.51"}, "Bader charge": -0.47, "Bader volume": 15.5}], "other atoms far off any site, with that distance": [["Si", 0.77], ["Si", 0.77]]}}], "run_times": ["r²SCAN relaxation of the crystal, and its stresses in each functional, in our DFT code (16 atoms): 306 s on 16 vCPUs (AMD EPYC).", "r²SCAN relaxation in our DFT code, 17 runs (127 to 129 atoms): 7 to 12 s each on one H200.", "r²SCAN single point, with a search for lower electronic states, in our DFT code, 13 runs (127 to 129 atoms): 18 to 25 s each on one H200.", "PBEsol single point, with a search for lower electronic states, in our DFT code, 13 runs (127 to 129 atoms): 13 to 17 s each on one H200.", "RPBE single point, with a search for lower electronic states, in our DFT code, 13 runs (127 to 129 atoms): 14 to 16 s each on one H200.", "r²SCAN vibrations in our DFT code, 8 runs (127 to 129 atoms): 17 to 509 s each on one H200.", "search for forms on a learned potential, 6 runs (127 to 129 atoms): 39 to 365 s each on 16 vCPUs (AMD EPYC, Intel Xeon).", "r²SCAN single points on proposed structures in our DFT code, 6 runs (127 to 129 atoms): 8 to 11 s each on one H200."]}